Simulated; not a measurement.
{"formula": "Ba2ScHO3", "space_group": "P4/nmm", "property": "band gap", "method": {"name": "HSE06, without phonons or spin–orbit coupling, but for the values that name the coupling", "program": "dft", "known_error": "In our tests on crystals other than halides to which it gave 4 to 6 eV, HSE06 missed 14 measured band gaps by 0.4 eV on average, nearly always too narrow, and 28 edges of absorption by as much, either way."}, "notes": ["HSE06's band edges were sought on its k-mesh, at points where the ground state's bands lie at or near their edges, and where its own levels pointed to a narrower gap. So a place that symmetry doesn't fix is usually taken from those bands, and is only rough.", "Coordinates of k are in the reciprocal axes of the conventional cell."], "values": {"band_gap_eV": 4.91, "gap_type": "indirect", "valence_top_at": "near k = (0.21, 0, 0.5)", "conduction_bottom_at": "Γ", "least_direct_gap_eV": 5.03, "least_direct_gap_at": "Γ", "band_gap_with_spin_orbit_eV": 4.9}, "structure": {"origin_choice": 2, "cell": {"a": 4.147, "c": 13.879}, "sites": [["Ba", "2c", 0.25, 0.25, 0.1024], ["Ba", "2c", 0.25, 0.25, 0.374], ["Sc", "2c", 0.25, 0.25, 0.7684], ["O", "2c", 0.25, 0.25, 0.9122], ["O", "4f", 0.75, 0.25, 0.2529], ["H", "2c", 0.25, 0.25, 0.5832]], "relaxed_in": "r²SCAN", "starting_structure": "a guess, made by putting other elements into another crystal's structure, and relaxing or resizing it with learned potentials"}, "ground_state": {"method": "r²SCAN", "program": "dft", "energy_above_hull_meV_per_atom": 0, "band_gap_eV": 3.99, "magnetic_order": "none"}, "notes_on_the_results": {"notes": ["The gap with spin–orbit coupling is HSE06's, less the 0.01 eV that the coupling takes from the gap in r²SCAN on this structure."]}, "run_times": {"this_property": ["HSE06 single point with band energies (14 atoms, 36 k-points, bands at 7 k-points): 30 s on 16 vCPUs (Intel Xeon).", "r²SCAN+SOC single point with band energies (14 atoms, 36 k-points, with a search for the band edges over many further k-points): 12 s on 16 vCPUs (AMD EPYC).", "Together these used 11 vCPU-minutes.", "Of these, the runs added for a study of the band edges with spin–orbit coupling (methods run: r²SCAN+SOC) used 3.2 vCPU-minutes.", "A calculation may also rest on runs that weren't added for it."]}}